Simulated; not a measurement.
{"series": "Paramagnetic pairs with N on a site of O in hexagonal La₂O₃, at the charge 0", "what_changes": "its partner (a small v is a vacancy)", "about": "These values are gathered from the members' own records, and the series may have further members that aren't given here. A pair of members is compared in the methods that have both. The methods disagree on it if two put it in opposite orders, each by more than any stated margin, and it's otherwise too close to tell if one is within that margin. Signs are counted likewise. A percentage is null where the mean size is within the margin. Agreement between methods doesn't show that they're right.", "quantities": [{"quantity": "the principal hyperfine coupling of ¹³⁹La, for the shell and along the axis where it's largest in HSE06, in MHz", "methods_and_checks": ["These are calculated by DFT in VASP, in HSE06, a dielectric-dependent PBE0, r²SCAN and PBEsol, all at HSE06's static structure, with no spin–orbit coupling. Even in the hybrids, a small isotropic part can be off by tens of per cent or more for that reason, as each record's tests on radicals show. Each cell has one k-point. For the same spin density a coupling goes as 1/S. Against measured couplings, HSE06's median error in size was 7% for nuclei other than transition-metal guests' own, which passed our check, and 39% for those, which missed it: d³ and d⁵ ions were too small, and the d⁷ and d⁸ ions of Co, Ni and Cu too large."], "members": [{"member": "Al_La, S = 1/2", "note": "on site 1 of O's 2 kinds (6 La at a mean 2.73 Å in the crystal); never the lowest charge", "HSE06": 387.0, "DD-PBE0": 384.0, "r²SCAN": 416.0, "PBEsol": 351.0}, {"member": "Y_La, S = 1/2", "note": "on site 1 of O's 2 kinds (6 La at a mean 2.73 Å in the crystal)", "HSE06": 52.6, "DD-PBE0": 52.2, "r²SCAN": 60.2, "PBEsol": 42.8}, {"member": "v_O, S = 1/2", "note": "on site 1 of O's 2 kinds (6 La at a mean 2.73 Å in the crystal) and site 2 of O's 2 kinds (4 La at a mean 2.39 Å in the crystal)", "HSE06": 187.0, "DD-PBE0": 188.0, "r²SCAN": 206.0}]}, {"quantity": "the principal hyperfine coupling of ¹⁷O, for the shell and along the axis where it's largest in HSE06, in MHz", "methods_and_checks": ["These are calculated by DFT in VASP, in HSE06, a dielectric-dependent PBE0, r²SCAN and PBEsol, all at HSE06's static structure, with no spin–orbit coupling. Even in the hybrids, a small isotropic part can be off by tens of per cent or more for that reason, as each record's tests on radicals show. Each cell has one k-point. For the same spin density a coupling goes as 1/S. Against measured couplings, HSE06's median error in size was 7% for nuclei other than transition-metal guests' own, which passed our check, and 39% for those, which missed it: d³ and d⁵ ions were too small, and the d⁷ and d⁸ ions of Co, Ni and Cu too large."], "members": [{"member": "Al_La, S = 1/2", "note": "on site 1 of O's 2 kinds (6 La at a mean 2.73 Å in the crystal); never the lowest charge", "HSE06": -15.2, "DD-PBE0": -15.2, "r²SCAN": -17.6, "PBEsol": -18.1}, {"member": "Y_La, S = 1/2", "note": "on site 1 of O's 2 kinds (6 La at a mean 2.73 Å in the crystal)", "HSE06": -4.65, "DD-PBE0": -4.68, "r²SCAN": -5.71, "PBEsol": -5.07}, {"member": "v_O, S = 1/2", "note": "on site 1 of O's 2 kinds (6 La at a mean 2.73 Å in the crystal) and site 2 of O's 2 kinds (4 La at a mean 2.39 Å in the crystal)", "HSE06": -6.13, "DD-PBE0": -6.13, "r²SCAN": -6.63, "PBEsol": -6.2}], "agreement": {"margin": 1.0, "all methods": {"on_each_member's_sign": {"agree": 3, "disagree": 0}, "on_each_pair's_order": {"agree": 2, "disagree": 0, "too_close_to_tell": 1}}, "DD-PBE0 against HSE06": {"on_each_member's_sign": {"agree": 3, "disagree": 0}, "on_each_pair's_order": {"agree": 3, "disagree": 0}, "mean_difference": -0.01, "mean_absolute_difference_as_percent_of_the_mean_size": 0.1, "mean_absolute_difference_in_changes_between_members_as_percent_of_their_mean_size": 0.3}, "r²SCAN against HSE06": {"on_each_member's_sign": {"agree": 3, "disagree": 0}, "on_each_pair's_order": {"agree": 2, "disagree": 0, "too_close_to_tell": 1}, "mean_difference": -1.32, "mean_absolute_difference_as_percent_of_the_mean_size": 15.2, "mean_absolute_difference_in_changes_between_members_as_percent_of_their_mean_size": 18.0}, "PBEsol against HSE06": {"on_each_member's_sign": {"agree": 3, "disagree": 0}, "on_each_pair's_order": {"agree": 3, "disagree": 0}, "mean_difference": -1.13, "mean_absolute_difference_as_percent_of_the_mean_size": 13.0, "mean_absolute_difference_in_changes_between_members_as_percent_of_their_mean_size": 26.8}}}]}